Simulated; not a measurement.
{"title": "Ordered monolayers of R–SiMe₂(NMe₂) (R = 1H,1H,2H,2H-perfluorohexyl) on 4H-SiC(0001), with one OH on each top Si atom", "method": "Plane-wave PAW DFT in VASP 6.6.1, at 0 K with no vibrations. rev-vdW-DF2 relaxed the structures, and r²SCAN+rVV10, optB88-vdW and BEEF-vdW are single points on those. The three vdW-DFs use VASP's recommended PAW datasets at 500 eV, and r²SCAN+rVV10 harder ones at 600 eV. The single points have real-space projectors, a dipole correction and on a metal a finer mesh of k-points than the relaxations. Smearing is Gaussian, of 0.15 eV on a metal and otherwise 0.03, and energies are extrapolated to none. At each density, rigid molecules with extended chains were packed from random starts, the learned potential PET-MAD-S with D3 relaxed and varied the best of those, and DFT relaxed the lowest few. The free molecule is the lowest of up to four conformers, with its chain extended.", "known_errors": "This kind of calculation missed our marks against measured monolayers, each of which was compared at its measured density, or else at the one with the lowest energy per molecule. For 33 layers the change of work function was off by 0.5 to 0.6 eV (69 to 87%, by the functional), mostly too negative, which is about as poor as guessing one value. Only 8 of those were measured from a clean face, and there rev-vdW-DF2 was off by 0.4 eV (56%). The tilts of 22 were off by 23° (109%), mostly too large. The thicknesses of 13 were off by 18%, and the densities of 18 by 19%, both mostly too small. The energies are unchecked. A second, harder search of 55 random layers found a packing over 0.1 eV lower for 3 of them, by up to 0.3 eV (16%). It moved their changes of work function, which depend strongly on the packing, by about 0.14 eV (12%) on average, and by up to 1.6 eV. Finer k-points moved 16 layers' energies by at most 0.02 eV (0.3% on average). The layer is a perfect crystal with at most three molecules in its cell, on a flat face. So small a cell can space the heads unevenly, which overstates a layer's crowding. A real layer has disordered chains, domains and pinholes, and may rebuild the face, as thiolates do on Cu, Ag and Au by binding adatoms. The search started from the stated form of the head, with acidic protons free to move, so another form may be lower. No barrier to forming the layer, or to its falling apart, was calculated. The energies leave out the entropy that a gas loses on binding, and any solvent, so they don't by themselves say which density forms. ", "face": {"name": "4H-SiC(0001), with one OH on each top Si atom", "made": "The slab was cut from the bulk crystal, with 4 bilayers and an H-capped back. The lowest bilayer and its H are held. The best arrangements from annealing with the learned potential PET-MAD-S were at most 0.01 eV lower in DFT. It keeps the lattice constants of r²SCAN+rVV10, and was relaxed again in each layer's own cell.", "reference": "In some cells the clean face takes another form, which in rev-vdW-DF2 lowers its energy by 0.17 eV per nm², and changes its work function by +0.25 eV. The energies and changes of work function all count from that form, whose gain per area and vacuum level are from runs in one such cell.", "caveat": "The full, ordered layer is an idealised ending. It ends on a hexagonally stacked bilayer, which is one of this polytype's two sorts of terrace."}, "molecule": {"formula": "C₁₀H₁₆F₉NSi", "smiles": "CN(C)[Si](C)(C)CCC(F)(F)C(F)(F)C(F)(F)C(F)(F)F", "R": "1H,1H,2H,2H-perfluorohexyl"}, "equation": "O–H* + R–SiMe₂(NMe₂) → O–SiMe₂R* + HNMe₂", "notation": "* marks what is on the face, and a negative energy is downhill from the clean face and the gas. A tilt is from the face's normal, and the thickness runs from the clean face's highest atom to each molecule's highest, both other than H, and is averaged over the cell's molecules. The change of work function is that of the vacuum level over the face, against that under the slab. It leaves out band bending.", "layers": [{"molecules_per_nm²": 3.05, "area_per_molecule_Å²": 32.8, "molecules_in_the_cell": 1, "k_points": "3×3", "energy_of_the_equation_per_molecule_eV": {"rev-vdW-DF2": -0.5, "r²SCAN+rVV10": -0.63, "optB88-vdW": -0.88, "BEEF-vdW": -0.3}, "energy_per_area_in_rev-vdW-DF2_eV_per_nm²": -1.5, "change_of_work_function_eV": {"rev-vdW-DF2": 1.11, "r²SCAN+rVV10": 1.15, "optB88-vdW": 1.12, "BEEF-vdW": 1.15}, "tilt_of_each_tail_degrees": [17], "thickness_Å": 9.8, "gauche_bonds_within_the_cell's_tails": 0, "each_molecule's_bonds_to_the_face_Å": ["Si–O 1.68"], "packings_relaxed_with_the_potential": 77, "DFT's_other_packings_above_it_eV_per_molecule": [0.0, 0.03]}, {"molecules_per_nm²": 2.44, "area_per_molecule_Å²": 40.9, "molecules_in_the_cell": 1, "k_points": "2×3", "energy_of_the_equation_per_molecule_eV": {"rev-vdW-DF2": -0.46, "r²SCAN+rVV10": -0.59, "optB88-vdW": -0.81, "BEEF-vdW": -0.28}, "energy_per_area_in_rev-vdW-DF2_eV_per_nm²": -1.1, "change_of_work_function_eV": {"rev-vdW-DF2": 0.67, "r²SCAN+rVV10": 0.71, "optB88-vdW": 0.68, "BEEF-vdW": 0.69}, "tilt_of_each_tail_degrees": [36], "thickness_Å": 8.7, "gauche_bonds_within_the_cell's_tails": 0, "each_molecule's_bonds_to_the_face_Å": ["Si–O 1.68"], "packings_relaxed_with_the_potential": 80, "DFT's_other_packings_above_it_eV_per_molecule": [0.02, 0.05]}, {"molecules_per_nm²": 2.04, "area_per_molecule_Å²": 49.1, "molecules_in_the_cell": 1, "k_points": "2×3", "energy_of_the_equation_per_molecule_eV": {"rev-vdW-DF2": -0.68, "r²SCAN+rVV10": -0.82, "optB88-vdW": -1.04, "BEEF-vdW": -0.6}, "energy_per_area_in_rev-vdW-DF2_eV_per_nm²": -1.4, "change_of_work_function_eV": {"rev-vdW-DF2": 0.26, "r²SCAN+rVV10": 0.29, "optB88-vdW": 0.27, "BEEF-vdW": 0.28}, "tilt_of_each_tail_degrees": [47], "thickness_Å": 7.9, "gauche_bonds_within_the_cell's_tails": 0, "each_molecule's_bonds_to_the_face_Å": ["Si–O 1.68"], "packings_relaxed_with_the_potential": 80, "DFT's_other_packings_above_it_eV_per_molecule": [0.04, 0.08]}], "between_the_densities": {"molecules_per_nm²_with_the_lowest_energy_per_molecule": {"rev-vdW-DF2": 2.04, "r²SCAN+rVV10": 2.04, "optB88-vdW": 2.04, "BEEF-vdW": 2.04}, "one_density_is_within_0.05_eV_of_the_lowest_in_every_method": true, "energy_of_each_added_molecule_eV": {"from 2.04 to 2.44 per nm²": {"rev-vdW-DF2": 0.6, "r²SCAN+rVV10": 0.5, "optB88-vdW": 0.3, "BEEF-vdW": 1.3}, "from 2.44 to 3.05 per nm²": {"rev-vdW-DF2": -0.7, "r²SCAN+rVV10": -0.8, "optB88-vdW": -1.1, "BEEF-vdW": -0.4}}, "note": "An added molecule's energy is a small difference between two layers, which magnifies their errors several times."}, "structure_of_one_layer": {"molecules_per_nm²": 3.05, "cell_Å": [[-5.326, 3.075, 0.0], [0.0, -6.15, 0.0], [0.0, 0.0, 42.0]], "atoms_Å": ["C -2.66 1.54 2.10 held", "H -2.66 1.54 1.00 held", "Si -1.78 -3.08 2.73 held", "C -1.77 -3.08 4.63", "Si -2.66 1.54 5.26", "C -2.66 1.53 7.15", "Si -0.89 -4.61 7.80", "C -0.89 -4.60 9.72", "Si -2.66 -4.62 10.40", "O -2.68 -4.61 12.05", "C 0.00 -0.00 2.10 held", "H 0.00 0.00 1.00 held", "Si -4.44 -1.54 2.73 held", "C -4.44 -1.54 4.62", "Si -0.00 0.00 5.26", "C -5.33 3.08 7.15", "Si -3.55 -3.09 7.79", "C -3.55 -3.10 9.68", "Si -5.32 -3.07 10.29", "O -5.28 -3.03 11.96", "H 0.19 -0.86 12.32", "C -2.66 -1.54 2.10 held", "H -2.66 -1.54 1.00 held", "Si -1.78 0.00 2.73 held", "C -1.78 -0.00 4.62", "Si -2.66 -1.54 5.26", "C -2.67 -1.54 7.15", "Si -0.89 -1.53 7.77", "C -0.89 -1.52 9.66", "Si -2.66 -1.56 10.27", "O -2.58 -1.70 11.92", "H -3.43 -2.01 12.30", "C 0.00 -3.08 2.10 held", "H 0.00 -3.07 1.00 held", "Si -4.44 1.54 2.73 held", "C -4.44 1.54 4.63", "Si 0.00 -3.08 5.26", "C -5.32 0.00 7.16", "Si -3.54 0.00 7.80", "C -3.54 0.00 9.71", "Si -5.31 0.03 10.28", "O -5.26 0.18 11.94", "H -0.83 -2.87 12.33", "Si -2.56 1.40 13.72", "C -1.05 2.27 14.38", "C -2.51 -0.34 14.40", "C -4.01 2.19 14.66", "C -3.64 2.29 16.16", "C -4.83 2.42 17.08", "F -5.53 3.59 16.83", "F -5.72 1.38 16.87", "C -4.47 2.42 18.59", "F -4.10 1.15 18.95", "F -3.38 3.24 18.78", "C -5.60 2.92 19.55", "F -5.64 4.28 19.52", "F -6.81 2.44 19.13", "C -5.43 2.48 21.04", "F -6.32 3.16 21.80", "F -5.65 1.16 21.20", "F -4.18 2.77 21.48", "H -1.11 3.36 14.27", "H -0.12 1.92 13.91", "H -0.98 2.08 15.46", "H -3.45 -0.89 14.20", "H -1.68 -0.91 13.97", "H -2.37 -0.29 15.49", "H -4.29 3.19 14.30", "H -4.90 1.55 14.55", "H -2.98 3.15 16.34", "H -3.09 1.39 16.51"]}, "run_times": ["rev-vdW-DF2 relaxation of a molecule in VASP, with the learned potential PET-MAD-S choosing the steps, 3 runs (37 atoms): 818 to 2,531 s each on 32 vCPUs (AMD EPYC).", "single points of a molecule in VASP, in rev-vdW-DF2, optB88-vdW, BEEF-vdW (37 atoms): 1,654 s on 32 vCPUs (AMD EPYC).", "single points of a molecule in VASP, in r²SCAN+rVV10 (37 atoms): 374 s on 32 vCPUs (AMD EPYC).", "rev-vdW-DF2 relaxation of a molecule in VASP, with the learned potential PET-MAD-S choosing the steps (10 atoms): 458 s on 8 vCPUs (AMD EPYC).", "single points of a molecule in VASP, in rev-vdW-DF2, optB88-vdW, BEEF-vdW (10 atoms): 708 s on 8 vCPUs (AMD EPYC).", "single points of a molecule in VASP, in r²SCAN+rVV10 (10 atoms): 599 s on 8 vCPUs (AMD EPYC).", "search over packings with the learned potential PET-MAD-S and D3, 3 runs (71 to 93 atoms): 379 to 615 s each on 16 vCPUs (AMD EPYC).", "rev-vdW-DF2 relaxation in VASP, with the learned potential PET-MAD-S choosing the steps, 13 runs (55 to 93 atoms): 186 to 1,218 s each on 32 vCPUs (AMD EPYC, Intel Xeon).", "rev-vdW-DF2 relaxation in VASP, with the learned potential PET-MAD-S choosing the steps, 2 runs (44 atoms): 283 to 816 s each on 16 vCPUs (AMD EPYC).", "single points in VASP, in rev-vdW-DF2, optB88-vdW, BEEF-vdW, 5 runs (55 to 93 atoms): 219 to 458 s each on 32 vCPUs (AMD EPYC, Intel Xeon).", "single points in VASP, in r²SCAN+rVV10, 6 runs (44 to 93 atoms): 235 to 514 s each on 32 vCPUs (AMD EPYC, Intel Xeon).", "single points in VASP, in rev-vdW-DF2, with spin, 3 runs (71 to 93 atoms): 221 to 382 s each on 32 vCPUs (AMD EPYC).", "single points in VASP, in rev-vdW-DF2, optB88-vdW, BEEF-vdW (44 atoms): 838 s on 16 vCPUs (AMD EPYC)."]}